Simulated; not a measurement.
{"reaction": "MoCl4I + HI → MoCl3I2 + HCl", "what": "Protolysis in the gas: the I of HI takes the place of Cl on Mo, and that leaves with its H.", "about": "One reaction of two uncharged molecules in the gas. The first is a precursor for atomic layer or chemical vapour deposition, a fragment of one or the product of its earlier exchanges, and the other a co-reactant, etchant, by-product or radical that it may meet. Such reactions run where doses overlap, and are only analogues of those on a surface. The reaction was listed by rule, so the same pair may react faster in another way, and its molecules may never have been made. Each is taken as a monomer, though some, such as BH3 and many of Al's, dimerise. Formulas show which atoms are joined, and no multiple bonds.", "method": {"program": "PySCF 2.15.1, in Gaussian basis sets with density fitting. Elements beyond Kr have scalar-relativistic core potentials, and lighter ones no relativity.", "search": "The learned potential OrbMol-v2 searched each molecule's shapes, conformers and spins. It sought the path from random guesses with the bonds half made, and by drawing the free molecules together, and followed each saddle down on both sides. Isomers of one complex are taken to interconvert freely.", "structures": "The lowest few forms of each molecule and the lowest path's saddles were relaxed in ωB97X-D3(BJ), in def2-TZVP with def2-SVP on C and H. So were that path's intermediates, and the reactants' complex and the deepest one where the potential binds them by over 34 kJ/mol, in one whole spin. That functional also gave the harmonic vibrations (by finite differences), the dipoles, the Mayer bond orders and the Hirshfeld charges, whose free atoms are spherical, spin-restricted Hartree–Fock ones.", "energies": "Single points on those structures in def2-TZVPD, with no counterpoise correction. ωB97M-V is the main method, and each molecule has the spin that is lowest in it. Open shells are unrestricted, and so is a singlet saddle, pair's complex or molecule with a partly filled d shell, where ωB97X-D3(BJ) finds that lower. Those states were tested for stability only in that functional, from which the others start. The d⁰ molecules of Cr, Ru and Os were tested too, unless a doubt says otherwise, but are taken as open shells only where all four functionals prefer that by 8 kJ/mol or more, since exact exchange favours it. Other singlet molecules are restricted and untested. r²SCAN has no exact exchange, and usually puts barriers too low. Spin–orbit coupling is left out, but for the levels of free O, OH and halogen atoms, which are from separate first-order PBE0 runs in our DFT code.", "CCSD(T)": "On restricted Hartree–Fock orbitals with a frozen core, in def2-TZVPP, plus MP2's change on going to def2-QZVPP. It isn't extrapolated to a complete basis. Transition metals' outer s and p shells, and the d shells of Ga to Br and In to I, are correlated in these valence bases with no counterpoise correction, which overbinds their saddles and complexes (by up to 26 kJ/mol, or 39%, in a few tests in MP2).", "thermal_terms": "Ideal gases at 1 bar, of rigid rotors with unscaled harmonic vibrations, each in one conformer. The entropy of modes under about 100 cm⁻¹ is damped by Grimme's formula. All the methods share these terms.", "rates": "Transition-state theory from the free reactants over each saddle, with Eckart's tunnelling. That is in series with their meeting, as hard spheres 5 Å across, and with the products' parting, by detailed balance with such a meeting (or for a single product, with its falling apart at kT/h). They're forward rates, in the limit of high pressure, with any complex in a steady state. An error of 10 kJ/mol changes one eightfold at 300 °C. The shared entropies' error can be tenfold too, and isn't in the spread."}, "known_errors": ["Against measurements on small molecules, ωB97M-V missed three of our five marks. Its reaction enthalpies are off by 7 kJ/mol on average (8%) in 27 cases with no transition metal, which passed, and by 20 (24%) in 14 with one, which missed. Its 16 rates of abstraction are off threefold on average, which passed. Its 12 other rates are off twentyfold, and their changes between like cases by 106%, which missed. The worst are its only two of transition metals: Ti(NMe2)4 with NH3 is ten million times too slow, for no known reason, and Fe(CO)4 with H2, which changes spin, 20,000 times too fast. Its 20 activation energies are off by 7 kJ/mol (42%), which missed. In that order CCSD(T), which lacks that Ti case, is off by 6%, 16%, elevenfold, eightfold and 21%. Four more cases have no calculated rate. Nearly all the rates are of silanes and germanes, and none is of Mo, W, Ru, Rh or Ir, nor of an exchange between centres, a silylation, an addition to an oxo or a transfer of O.", "In 47 random cases with a rate, most of them small, a separate search from other random starts gave one over ten times higher in 1 (2%), by 300,000 times, and over ten times lower in 2.", "DFT refines only the potential's lowest saddle for a stage, unless that fails. "], "molecules": {"MoCl4I": {"spin": "doublet", "reacting_bonds": ["Mo–Cl 2.28 Å, order 1.14"], "charges_e": ["Mo +0.59"], "dipole_D": 0.55, "symmetry_number": 2}, "HI": {"spin": "singlet", "reacting_bonds": ["H–I 1.61 Å, order 0.99"], "dipole_D": 0.51, "symmetry_number": 1}, "MoCl3I2": {"spin": "doublet", "reacting_bonds": ["Mo–I 2.57 Å, order 1.25"], "charges_e": ["Mo +0.52"], "dipole_D": 0.52, "symmetry_number": 2}, "HCl": {"spin": "singlet", "reacting_bonds": ["H–Cl 1.28 Å, order 0.99"], "dipole_D": 1.26, "symmetry_number": 1}}, "reaction_enthalpy_at_298_K_kJ_mol": {"ωB97M-V": -6.2, "PW6B95-D3(BJ)": -11.8, "PBE0-D3(BJ)": -10.9, "r²SCAN-D4": -1.4, "CCSD(T)": -18.1, "range": "16.7 kJ/mol, 173% of their mean size", "signs": "too near zero to tell"}, "of_which_zero_point_kJ_mol": 2.4, "reaction_entropy_at_298_K_J_mol_K": -5.8, "ωB97M-V_reaction_free_energy_at_1_bar_kJ_mol": {"100 °C": -4.0, "200 °C": -3.4, "300 °C": -2.9, "400 °C": -2.3}, "paths": [{"whole_spin": "doublet", "tries": 192, "path": "The lowest found. A lower one may exist.", "stages": [{"saddle_between": "the reactants' complex and the products' complex, by descents in DFT", "imaginary_mode_cm-1": "611i", "enthalpy_over_the_free_reactants_at_298_K_kJ_mol": {"ωB97M-V": 30.4, "PW6B95-D3(BJ)": 14.1, "PBE0-D3(BJ)": 8.2, "r²SCAN-D4": 10.6, "CCSD(T)": 18.4, "range": "22.2 kJ/mol, 136% of their mean size", "signs": "agree"}, "of_which_zero_point_kJ_mol": -1.8, "entropy_at_298_K_J_mol_K": -156.6, "parting": ["Mo–Cl 2.50 Å, order 0.70", "H–I 1.80 Å, order 0.58"], "forming": ["Mo–I 2.91 Å, order 0.63", "H–Cl 1.67 Å, order 0.33"], "charge_on_the_first_reactants_atoms_e": -0.02, "spin_on_them": 0.98, "structure_Å": "Mo 0.00 0.00 0.00; Cl -1.04 -1.40 -1.40; Cl 1.82 -1.71 -0.04; Cl 1.57 1.34 0.87; Cl -1.52 1.63 -0.22; I -0.93 -0.92 2.18; I 1.48 0.61 -2.43; H 2.03 -0.77 -1.41"}]}], "rates": {"°C": [100, 200, 300, 400], "log10_rate_constant_cm3_per_molecule_and_s": {"ωB97M-V": [-18.7, -17.7, -17.0, -16.4], "PW6B95-D3(BJ)": [-16.5, -15.9, -15.5, -15.2], "PBE0-D3(BJ)": [-15.6, -15.3, -15.0, -14.7], "r²SCAN-D4": [-16.0, -15.5, -15.2, -14.9], "CCSD(T)": [-17.1, -16.4, -15.9, -15.5], "range": [3.1, 2.4, 2.0, 1.7]}, "ωB97M-V_log10_chance_per_collision": [-9.1, -8.1, -7.4, -6.9], "ωB97M-V_limited_at_300_°C_by": "a saddle", "ωB97M-V_tunnelling_factor_at_the_highest_saddle": [1.3, 1.2, 1.1, 1.1]}, "run_times": ["search over shapes, conformers and spins, with the learned potential OrbMol-v2, 4 runs (2 to 6 atoms): 7 to 25 s each on 4 vCPUs (AMD EPYC, Intel Xeon).", "ωB97X-D3(BJ) relaxations and vibrations, and single points in four functionals, in PySCF, 2 runs (6 atoms): 4,352 to 8,875 s each on 16 vCPUs (AMD EPYC).", "ωB97X-D3(BJ) relaxations and vibrations, and single points in four functionals, in PySCF, 2 runs (2 atoms): 8 to 11 s each on 4 vCPUs (AMD EPYC).", "search for a reaction's path, with the learned potential OrbMol-v2, 2 runs (8 atoms): 123 to 298 s each on 16 vCPUs (AMD EPYC).", "ωB97X-D3(BJ) saddle search and vibrations, and single points in four functionals, in PySCF (8 atoms): 6,311 s on 8 vCPUs (AMD EPYC).", "CCSD(T) in a triple-zeta basis, and MP2 in that and a quadruple-zeta one, in PySCF, 2 runs (6 to 8 atoms): 12,451 to 21,127 s each on 32 vCPUs (AMD EPYC).", "CCSD(T) in a triple-zeta basis, and MP2 in that and a quadruple-zeta one, in PySCF (6 atoms): 6,350 s on 16 vCPUs (AMD EPYC).", "CCSD(T) in a triple-zeta basis, and MP2 in that and a quadruple-zeta one, in PySCF, 2 runs (2 atoms): 4 to 5 s each on 4 vCPUs (AMD EPYC)."]}